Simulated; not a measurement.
{"reaction": "RuCp2 + Si(OCH3)(OSiH3)3 → Ru(CH3O)Cp + Si(OSiH3)3(cyclo[CHCHCHCHCH])", "site": "Si(OCH3)(OSiH3)3 stands for a methoxy group. The surface is silica.", "what": "Exchange. It breaks Ru–C and Si–O, and makes Ru–O and Si–C.", "abbreviations": {"Cp": "cyclopentadienyl, C5H5"}, "about": "In area-selective deposition, unwanted growth often starts at a few sites or flaws of the surface that should stay bare. This is one first reaction at such a site, of a precursor, a fragment of one, an inhibitor, a co-reactant or a by-product. The second reactant is a small molecule that stands for one site of a surface, and its other groups only cap the bonds that would go on into the solid. It's free in the gas, so it lacks the solid's stiffness, crowding and neighbouring sites, and a cap that bends round and binds can set a value or a trend. Each molecule is taken as a monomer, though some dimerise, as many of Al's do. The entropies and rates are those of two free molecules, so they don't give a chance of sticking to a surface. The reaction was listed by rule, so the same pair may react faster in another way, and its molecules may never have been made. A complex may be held by a cap, and needn't be the lowest. Formulas show which atoms were joined at the start, and no multiple bonds.", "method": {"program": "PySCF 2.15.1, in Gaussian basis sets with density fitting. Elements beyond Kr have scalar-relativistic core potentials, and lighter ones no relativity.", "search": "The learned potential OrbMol-v2 searched each molecule's shapes, conformers and spins. It sought the path from random guesses with the bonds half made, and by drawing the free molecules together, and followed each saddle down on both sides. Isomers of one complex are taken to interconvert freely.", "structures": "The lowest few forms of each molecule and the lowest path's saddles were relaxed in ωB97X-D3(BJ), in def2-TZVP with def2-SVP on C and H. So were that path's intermediates, and the reactants' complex and the deepest one where the potential binds them by over 34 kJ/mol, in one whole spin. That functional also gave the harmonic vibrations (by finite differences), the dipoles, the Mayer bond orders and the Hirshfeld charges, whose free atoms are spherical, spin-restricted Hartree–Fock ones.", "energies": "Single points on those structures in def2-TZVPD, with no counterpoise correction. ωB97M-V is the main method, and each molecule has the spin that is lowest in it. Open shells are unrestricted, and so is a singlet saddle, pair's complex or molecule with a partly filled d shell, where ωB97X-D3(BJ) finds that lower. Those states were tested for stability only in that functional, from which the others start. The d⁰ molecules of Cr, Ru and Os were tested too, unless a doubt says otherwise, but are taken as open shells only where all four functionals prefer that by 8 kJ/mol or more, since exact exchange favours it. Other singlet molecules are restricted and untested. r²SCAN has no exact exchange, and usually puts barriers too low. Spin–orbit coupling is left out, but for the levels of free O, OH and halogen atoms, which are from separate first-order PBE0 runs in our DFT code.", "thermal_terms": "Ideal gases at 1 bar, of rigid rotors with unscaled harmonic vibrations, each in one conformer. The entropy of modes under about 100 cm⁻¹ is damped by Grimme's formula. All the methods share these terms.", "rates": "Transition-state theory from the free reactants over each saddle, with Eckart's tunnelling. That is in series with their meeting, as hard spheres 5 Å across, and with the products' parting, by detailed balance with such a meeting (or for a single product, with its falling apart at kT/h). They're forward rates, in the limit of high pressure, with any complex in a steady state. An error of 10 kJ/mol changes one eightfold at 300 °C. The shared entropies' error can be tenfold too, and isn't in the spread."}, "known_errors": ["Against measurements on small molecules, ωB97M-V missed three of our five marks. Its reaction enthalpies are off by 7 kJ/mol on average (8%) in 27 cases with no transition metal, which passed, and by 20 (24%) in 14 with one, which missed. Its 16 rates of abstraction are off threefold on average, which passed. Its 12 other rates are off twentyfold, and their changes between like cases by 106%, which missed. The worst are its only two of transition metals: Ti(NMe2)4 with NH3 is ten million times too slow, for no known reason, and Fe(CO)4 with H2, which changes spin, 20,000 times too fast. Its 20 activation energies are off by 7 kJ/mol (42%), which missed. In that order CCSD(T), which lacks that Ti case, is off by 6%, 16%, elevenfold, eightfold and 21%. Four more cases have no calculated rate. Nearly all the rates are of silanes and germanes, and none is of Mo, W, Ru, Rh or Ir, nor of an exchange between centres, a silylation, an addition to an oxo or a transfer of O.", "In 47 random cases with a rate, most of them small, a separate search from other random starts gave one over ten times higher in 1 (2%), by 300,000 times, and over ten times lower in 2.", "DFT refines only the potential's lowest saddle for a stage, unless that fails. ", "No site's model was checked against a measurement on a surface. So a small difference between two sites may be chance."], "molecules": {"RuCp2": {"spin": "singlet", "reacting_bonds": ["Ru–C 2.17 Å, order 0.49; summed over that group's 5 donor atoms, 2.44"], "charges_e": ["Ru +0.30"], "dipole_D": 0.0, "symmetry_number": 10}, "Si(OCH3)(OSiH3)3": {"spin": "singlet", "reacting_bonds": ["Si–O 1.62 Å, order 1.24"], "charges_e": ["Si +0.60"], "dipole_D": 1.13, "symmetry_number": 1}, "Ru(CH3O)Cp": {"spin": "singlet", "reacting_bonds": ["Ru–O 1.85 Å, order 0.80"], "charges_e": ["Ru +0.34"], "dipole_D": 1.23, "symmetry_number": 1}, "Si(OSiH3)3(cyclo[CHCHCHCHCH])": {"spin": "singlet", "reacting_bonds": ["Si–C 1.87 Å, order 0.98"], "charges_e": ["Si +0.56"], "dipole_D": 0.71, "symmetry_number": 1}}, "reaction_enthalpy_at_298_K_kJ_mol": {"ωB97M-V": 343.7, "PW6B95-D3(BJ)": 341.3, "PBE0-D3(BJ)": 333.9, "r²SCAN-D4": 324.2, "range": "19.5 kJ/mol, 6% of their mean size", "signs": "agree"}, "of_which_zero_point_kJ_mol": -4.7, "reaction_entropy_at_298_K_J_mol_K": 34.5, "ωB97M-V_reaction_free_energy_at_1_bar_kJ_mol": {"100 °C": 330.8, "200 °C": 327.2, "300 °C": 323.6, "400 °C": 320.0}, "paths": [{"whole_spin": "singlet", "tries": 248, "path": "The lowest found. A lower one may exist.", "stages": [{"saddle_between": "the reactants' complex and an intermediate with both the old and the new bonds, by descents in DFT", "imaginary_mode_cm-1": "88i", "enthalpy_over_the_free_reactants_at_298_K_kJ_mol": {"ωB97M-V": 224.0, "PW6B95-D3(BJ)": 221.2, "PBE0-D3(BJ)": 221.5, "r²SCAN-D4": 210.4, "range": "13.6 kJ/mol, 6% of their mean size", "signs": "agree"}, "of_which_zero_point_kJ_mol": 4.4, "entropy_at_298_K_J_mol_K": -239.6, "parting": ["Ru–C 2.13 Å, order 0.50; summed over that group's 5 donor atoms, 1.49", "Si–O 1.73 Å, order 0.78"], "forming": ["Ru–O 2.14 Å, order 0.20", "Si–C 2.12 Å, order 0.64"], "charge_on_the_first_reactants_atoms_e": 0.26, "structure_Å": "Ru 0.00 0.00 0.00; C -0.05 1.21 -1.76; H 0.55 0.77 -2.55; C -1.43 1.01 -1.52; H -2.08 0.36 -2.10; C -1.93 2.08 -0.63; H -2.84 2.63 -0.90; C -0.76 2.82 -0.25; H -0.76 3.68 0.42; C 0.38 2.24 -0.83; H 1.40 2.62 -0.74; C 0.52 -1.67 1.30; H 0.13 -1.77 2.31; C 1.70 -0.98 0.93; H 2.42 -0.51 1.61; C 1.79 -1.00 -0.51; H 2.60 -0.58 -1.11; C 0.66 -1.72 -1.01; H 0.44 -1.93 -2.06; C -0.15 -2.12 0.11; H -1.08 -2.67 0.07; C -0.73 1.32 2.66; H 0.09 0.67 3.01; H -0.31 2.30 2.37; H -1.46 1.46 3.46; O -1.33 0.70 1.53; Si -2.90 1.26 1.06; O -3.30 2.79 1.55; Si -4.16 3.23 2.89; H -3.47 2.86 4.14; H -5.54 2.68 2.88; H -4.25 4.72 2.85; O -3.63 0.50 2.44; Si -3.29 -0.93 3.14; H -4.50 -1.44 3.82; H -2.21 -0.78 4.16; H -2.82 -1.94 2.16; O -3.85 0.45 -0.03; Si -5.31 -0.25 0.23; H -5.85 -0.61 -1.11; H -6.25 0.67 0.90; H -5.19 -1.50 1.03"}, {"saddle_between": "an intermediate with both the old and the new bonds and the products' complex, by descents on the potential, whose saddle is like this one", "imaginary_mode_cm-1": "172i", "enthalpy_over_the_free_reactants_at_298_K_kJ_mol": {"ωB97M-V": 292.3, "PW6B95-D3(BJ)": 281.5, "PBE0-D3(BJ)": 289.3, "r²SCAN-D4": 282.9, "range": "10.8 kJ/mol, 4% of their mean size", "signs": "agree"}, "of_which_zero_point_kJ_mol": 3.9, "entropy_at_298_K_J_mol_K": -243.6, "parting": ["Ru–C 2.42 Å, order 0.27; summed over that group's 5 donor atoms, 0.30", "Si–O 1.82 Å, order 0.76"], "forming": ["Ru–O 2.12 Å, order 0.33", "Si–C 2.15 Å, order 0.52"], "other_bonds_between_the_two": ["Ru–O 2.18 Å, order 0.26", "C–Si 2.20 Å, order 0.45"], "charge_on_the_first_reactants_atoms_e": 0.29, "structure_Å": "Ru 0.00 0.00 0.00; C -0.92 1.09 1.58; H -0.50 1.21 2.57; C -1.78 0.01 1.14; H -2.14 -0.81 1.76; C -2.09 0.24 -0.24; H -2.70 -0.40 -0.87; C -1.42 1.43 -0.67; H -1.47 1.88 -1.66; C -0.70 1.95 0.47; H -0.06 2.84 0.47; C 4.34 0.88 -1.22; H 5.31 1.32 -1.00; C 4.10 -0.14 -2.18; H 4.86 -0.61 -2.81; C 2.75 -0.47 -2.16; H 2.21 -1.07 -2.90; C 2.11 0.37 -1.12; H 1.10 0.80 -1.37; C 3.14 1.20 -0.60; H 3.00 1.93 0.20; C -0.33 -2.77 -1.23; H -0.45 -3.17 -0.21; H -1.31 -2.46 -1.62; H 0.09 -3.56 -1.87; O 0.52 -1.63 -1.24; Si 2.15 -1.67 -0.42; O 2.37 -3.25 -0.87; Si 3.55 -4.28 -0.39; H 3.54 -4.47 1.08; H 4.90 -3.82 -0.82; H 3.28 -5.58 -1.05; O 1.24 -1.46 1.03; Si 1.88 -1.05 2.51; H 2.76 -2.12 3.03; H 2.59 0.24 2.46; H 0.71 -0.92 3.42; O 3.60 -1.53 0.42; Si 5.15 -1.31 0.85; H 6.08 -1.37 -0.30; H 5.53 -2.38 1.81; H 5.32 0.00 1.54"}], "lowest_complexes_found": [{"what": "an intermediate with both the old and the new bonds", "enthalpy_over_the_free_reactants_at_298_K_kJ_mol": {"ωB97M-V": 206.6, "PW6B95-D3(BJ)": 204.9, "PBE0-D3(BJ)": 204.5, "r²SCAN-D4": 193.5, "range": "13.1 kJ/mol, 6% of their mean size", "signs": "agree"}, "entropy_at_298_K_J_mol_K": -241.5, "parting": ["Ru–C 2.15 Å, order 0.51; summed over that group's 5 donor atoms, 2.23", "Si–O 1.97 Å, order 0.49"], "forming": ["Ru–O 2.14 Å, order 0.32", "Si–C 1.89 Å, order 0.96"], "charge_on_the_first_reactants_atoms_e": 0.42}]}], "rates": {"°C": [100, 200, 300, 400], "log10_rate_constant_cm3_per_molecule_and_s": {"ωB97M-V": [-59.9, -50.8, -44.8, -40.6], "PW6B95-D3(BJ)": [-58.3, -49.6, -43.8, -39.7], "PBE0-D3(BJ)": [-59.4, -50.5, -44.6, -40.3], "r²SCAN-D4": [-58.5, -49.8, -44.0, -39.8], "range": [1.6, 1.2, 1.0, 0.9]}, "ωB97M-V_log10_chance_per_collision": [-50.2, -41.2, -35.2, -31.0], "ωB97M-V_limited_at_300_°C_by": "a saddle", "ωB97M-V_tunnelling_factor_at_the_highest_saddle": [1.0, 1.0, 1.0, 1.0]}, "doubts": ["Some of these results are doubtful; see the notes after them."], "notes_on_the_results": {"doubts": ["The highest saddle is also held by another of the model's groups (Ru–O 2.18 Å, order 0.26). Unless that is a neighbouring group of the site itself, a surface may not offer it, so the saddle may lie too low.", "DFT didn't confirm the potential's lowest saddle for a stage of the singlet path, so the one given is from its next, which was up to 39 kJ/mol higher."]}, "run_times": ["search over shapes, conformers and spins, with the learned potential OrbMol-v2, 3 runs (16 to 21 atoms): 93 to 160 s each on 4 vCPUs (AMD EPYC).", "ωB97X-D3(BJ) relaxations and vibrations, and single points in four functionals, in PySCF, 2 runs (16 to 21 atoms): 1,878 to 1,996 s each on 8 vCPUs (AMD EPYC).", "ωB97X-D3(BJ) relaxations and vibrations, and single points in four functionals, in PySCF, 2 runs (21 to 26 atoms): 1,387 to 2,479 s each on 16 vCPUs (AMD EPYC).", "search over shapes, conformers and spins, with the learned potential OrbMol-v2 (26 atoms): 172 s on 16 vCPUs (AMD EPYC).", "search for a reaction's path, with the learned potential OrbMol-v2, 2 runs (42 atoms): 5,391 to 5,901 s each on 16 vCPUs (AMD EPYC).", "a saddle search in PySCF, with no result as it passed its time limit: 60,004 s on 32 vCPUs (AMD EPYC).", "ωB97X-D3(BJ) saddle search and vibrations, and single points in four functionals, in PySCF (42 atoms): 43,622 s on 60 vCPUs (AMD EPYC).", "ωB97X-D3(BJ) saddle search and vibrations, and single points in four functionals, in PySCF (42 atoms): 13,568 s on 32 vCPUs (AMD EPYC).", "ωB97X-D3(BJ) relaxation of a complex, its vibrations, and single points in four functionals, in PySCF (42 atoms): 21,001 s on 32 vCPUs (Intel Xeon)."]}